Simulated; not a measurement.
{"material": "amorphous Ge₁₉Si₁₅Se₆₆", "family": "chalcogenide glasses", "design": {"Ge": 19, "As": 0, "Sb": 0, "Si": 15, "Ga": 0, "chalcogens": {"Se": 100}}, "nominal_atomic_percent": {"Ge": 19, "Si": 15, "Se": 66.0}, "method": "One small cell of this glass, which a learned potential quenched from the melt. r²SCAN-D3 in the DFT code relaxed the atoms without spin, in a cell whose volume the potential had set, and HSE06 was run on the result. A gap lies between a cell's highest filled and lowest empty levels at Γ. The gap without tail states leaves about four orbitals per hundred atoms out of each band. The formation energy is from the elements' crystals, with no correction. The quench is many orders of magnitude faster than any real melt's, and the glass has no hydrogen or pores, so a deposited film may be denser or lighter. This composition may crystallise or unmix when it is really melted. In tests r²SCAN-D3 lowered the potential's resting cells by 20 to 75 meV/atom, so the potential's structures are approximate.", "check_against_measurements": "None of these values has been checked against measurements.", "atoms_in_the_cell": {"Ge": 15, "Se": 53, "Si": 12}, "shows_crystalline_order": false, "formation_energy_ev_per_atom": -0.3, "r2scan_gap_ev": 0.992, "r2scan_gap_without_tail_states_ev": 1.981, "hse06_gap_ev": 1.511, "hse06_gap_without_tail_states_ev": 2.605, "relaxation": {"converged": true, "steps": 20, "energy_change_ev": -1.972, "largest_force_left_ev_per_angstrom": 0.054}, "structure_from_the_learned_potential": {"cubic_cell_side_angstrom": 13.8, "positions_angstrom": {"Ge": [[13.007, 1.348, 13.241], [4.325, 6.236, 0.491], [10.119, 10.959, 11.794], [4.895, 9.289, 8.655], [9.805, 3.275, 12.549], [10.091, 10.569, 0.966], [7.002, 7.755, 5.699], [7.523, 0.856, 4.633], [1.062, 7.109, 0.418], [4.621, 7.278, 6.304], [11.216, 2.196, 4.821], [6.993, 5.302, 12.941], [1.619, 9.003, 7.754], [0.761, 3.495, 4.116], [6.917, 11.687, 10.185]], "Se": [[6.561, 12.818, 12.277], [10.909, 1.952, 0.408], [2.565, 5.778, 12.809], [5.738, 10.943, 4.513], [7.356, 7.667, 3.325], [10.086, 12.58, 13.529], [8.362, 9.525, 6.59], [2.577, 3.556, 2.563], [0.38, 13.736, 0.948], [8.317, 5.975, 6.639], [0.832, 5.79, 4.685], [2.756, 10.013, 9.547], [2.887, 12.374, 12.162], [3.031, 12.248, 2.336], [10.747, 7.854, 8.99], [6.4, 9.431, 10.539], [6.65, 4.706, 10.622], [9.024, 2.575, 3.951], [11.685, 3.735, 6.573], [12.711, 0.518, 11.026], [1.507, 9.368, 13.334], [12.333, 9.982, 1.453], [0.195, 3.403, 12.676], [3.52, 7.342, 2.487], [4.592, 6.881, 8.608], [0.52, 6.952, 8.259], [11.824, 13.78, 5.463], [7.786, 1.96, 12.687], [9.271, 11.743, 9.727], [12.606, 2.867, 2.989], [4.485, 5.093, 5.296], [0.565, 3.374, 9.096], [3.968, 1.385, 0.158], [12.42, 10.45, 11.33], [9.258, 10.876, 3.173], [5.622, 4.273, 0.815], [10.881, 3.739, 10.435], [6.514, 0.269, 2.497], [9.301, 5.412, 13.458], [5.872, 1.735, 6.125], [13.426, 10.269, 7.436], [8.446, 13.094, 6.158], [6.046, 7.468, 13.23], [12.665, 7.012, 13.003], [12.326, 0.361, 7.754], [5.562, 12.57, 8.421], [9.118, 9.209, 13.071], [6.144, 10.528, 1.121], [11.552, 7.614, 5.582], [4.622, 1.644, 10.396], [8.213, 1.552, 9.113], [1.305, 2.017, 5.895], [2.854, 8.796, 5.715]], "Si": [[4.568, 0.131, 12.124], [2.586, 13.4, 0.395], [13.041, 9.241, 13.187], [2.885, 5.503, 3.721], [6.771, 2.421, 10.691], [12.518, 8.179, 7.575], [12.931, 2.776, 10.747], [7.177, 9.921, 3.058], [13.344, 2.379, 7.325], [6.979, 0.36, 7.56], [5.32, 12.098, 2.582], [9.73, 7.736, 6.953]]}}, "structure_relaxed_by_dft": {"cubic_cell_side_angstrom": 13.8, "positions_angstrom": {"Ge": [[13.325, 1.022, 13.139], [4.75, 6.096, 0.173], [10.191, 10.78, 12.263], [4.722, 9.325, 8.627], [10.323, 3.157, 12.775], [10.319, 10.417, 1.449], [6.694, 7.525, 5.757], [7.318, 0.866, 4.717], [1.775, 7.417, 13.686], [4.292, 7.131, 6.301], [10.583, 2.757, 4.66], [7.512, 5.213, 13.097], [1.397, 8.88, 7.677], [13.72, 4.447, 3.797], [6.788, 11.61, 10.647]], "Se": [[6.553, 12.983, 12.631], [11.656, 2.092, 0.628], [3.037, 5.967, 12.337], [5.836, 10.936, 4.563], [7.016, 7.495, 3.363], [10.032, 12.408, 0.179], [7.986, 9.26, 6.775], [1.659, 4.054, 2.134], [0.5, 13.457, 0.993], [7.97, 5.745, 6.74], [0.587, 6.715, 4.19], [2.447, 9.879, 9.469], [2.896, 12.791, 11.947], [3.265, 11.942, 2.158], [10.603, 7.645, 8.962], [5.645, 9.63, 10.981], [7.46, 4.752, 10.76], [8.341, 2.891, 3.943], [11.055, 3.544, 6.85], [12.456, 0.183, 11.09], [1.693, 9.722, 13.287], [12.645, 10.093, 1.837], [0.868, 2.73, 12.205], [3.407, 7.374, 1.845], [4.265, 6.709, 8.562], [0.345, 6.772, 8.08], [11.658, 0.634, 4.327], [8.454, 1.667, 12.66], [9.153, 11.379, 10.231], [11.468, 4.418, 3.181], [4.035, 5.172, 4.859], [0.455, 2.707, 8.714], [3.99, 1.369, 0.419], [12.465, 10.319, 11.668], [9.431, 10.385, 3.624], [5.859, 4.069, 0.621], [11.325, 3.818, 10.711], [6.685, 0.182, 2.522], [9.683, 5.124, 0.165], [5.575, 1.356, 6.263], [13.187, 10.043, 7.152], [8.648, 13.4, 6.207], [6.619, 7.394, 13.397], [13.282, 6.989, 13.688], [12.427, 0.163, 6.502], [5.799, 12.578, 8.706], [9.618, 8.859, 13.571], [6.547, 10.485, 1.163], [11.152, 7.432, 5.541], [5.025, 2.081, 10.739], [8.403, 1.743, 8.964], [0.773, 2.867, 5.313], [2.821, 8.899, 5.698]], "Si": [[4.671, 0.406, 12.249], [2.698, 13.312, 0.386], [13.25, 9.333, 13.577], [2.472, 5.788, 3.351], [7.297, 2.466, 10.839], [12.305, 7.956, 7.445], [13.069, 2.34, 10.611], [7.258, 9.746, 3.192], [12.984, 2.358, 6.864], [7.077, 0.375, 7.702], [5.527, 11.991, 2.566], [9.421, 7.484, 7.025]]}}, "run_times": ["a learned potential's quench at 0.5 K/ps in LAMMPS, 4 melts to a run, 4 runs (400 atoms): 5,430 to 5,755 s each on 4 vCPUs (AMD EPYC).", "a learned potential's quench of 6 small cells in LAMMPS (80 atoms): 171 s on 4 vCPUs (AMD EPYC).", "r²SCAN-D3 relaxation, 6 runs (79 to 80 atoms): 98 to 399 s each on 16 vCPUs (AMD EPYC, Intel Xeon).", "r²SCAN-D3 single point, 6 runs (79 to 80 atoms): 11 to 28 s each on 16 vCPUs (Intel Xeon).", "HSE06 single point, 5 runs (79 to 80 atoms): 34 to 111 s each on 16 vCPUs (AMD EPYC, Intel Xeon).", "HSE06 single point (80 atoms): 525 s on 16 vCPUs (Intel Xeon)."]}